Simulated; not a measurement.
{"title": "N dissolved in TiSi₂, between its sites and at its vacancies", "series": ["Light impurities in TiSi₂, at Si vacancies", "Light impurities in TiSi₂, at Ti vacancies", "Light impurities in TiSi₂, between the sites", "N in silicides, at vacancies", "N in silicides, between the sites"], "method": "Plane-wave PAW DFT in VASP 6.6.1, in a neutral periodic cell of the ideal crystal, of fixed size, with no spin–orbit coupling. The supercells have no spin, though PBEsol tested the guest's main structures for a moment. The learned potentials PET-OMat-S 1.0 and PET-MAD-S 1.6 proposed structures and shaped the optimiser's steps, and give none of the values. r²SCAN relaxed them with quicker settings: a coarse 2×2×2 k-mesh, a smearing of 0.2 eV, a cutoff of 400 eV, and softer PAW datasets, some with fewer semicore shells. Those also gave the guest's force constants, by central differences with the host held still. Its final energies are single points at 500 eV, with the recommended or harder datasets, on a 5×5×5 mesh in the coarse mesh's density (Harris's energy), extrapolated from a smearing of 0.1 eV to none. For those each structure was given any symmetry that it had within 0.1 Å, and stretched to those datasets' lattice, which was relaxed at 800 eV. r²SCAN+rVV10, PBEsol and RPBE gave single points at those structures on the coarse mesh, stretched to each one's own lattice (for r²SCAN+rVV10 only to first order, by the pressure), and take r²SCAN's correction for the mesh and its force constants. Each relaxed its own gases and elements.", "search": "Each potential relaxed the guest from starts all over the crystal and within 2.8 Å of each vacancy, and shook the lowest forms. Forms with a neighbour of another element in the vacancy, and the guest at that neighbour's site, were also sought. r²SCAN screened the unlike low ones by single points, and relaxed the likeliest. A lower form can be missed, and the guest meets no other defect or guest. Twenty random cases were searched again, harder and from another seed but with the same potentials. They gave no lower interstitial, and one trap that was 0.04 eV lower. ", "definitions": "A solution energy is that of putting one guest atom in the crystal, in the lowest form found, and is positive where that costs energy. It's static unless it has the zero-point energies, of the guest and the gas alone. At a vacancy the guest may take the empty site or lie beside it, and the removed atom joins its own pure element (diamond-cubic Si; hexagonal close-packed Ti), so those energies are lower in a crystal that is poor in that element, and the sites are not for one equilibrium. A binding energy is that gained when an interstitial guest meets a vacancy that is already there. A solubility is the guests per host atom in equilibrium with 1 bar of each named gas, for an ideal gas and guests that don't meet. Above about −2 it only says how far the guest's activity must fall for the solution to be dilute, and any compound that the guest forms with the host would cap it. Values at a temperature count the guest's own harmonic vibrations and its equivalent places, but not the host's vibrations, expansion, melting or changes of phase, which can be worth a decade or two. A relaxation volume is the defect's swelling of the crystal at a fixed shape: the rise in the cell's pressure times its volume, over the bulk modulus for an even scaling of the perfect crystal. A free crystal's can differ much where the crystal is anisotropic or its atoms shift under pressure, and a small one even in sign. The strain energy is roughly what the even swelling would release, and hasn't been taken off.", "known_errors": "We found no sound measurement for this sort of guest and host, so these values are unchecked. In tests, a still finer mesh moved solution and binding energies by up to 0.07 eV (6%) in eight cases, harder datasets at 600 eV by up to 0.04 eV (1%) in six, and a self-consistent density moved five solution energies by up to 0.03 eV (1%). Seventeen metals' vacancies were within 3% of a second program's. The fine mesh's own correction can be 0.6 eV (20 to 60%), so the other methods, which borrow it, aren't wholly independent. The cell's size wasn't tested. Relaxation volumes come from the coarse mesh, and were up to 12% off for five interstitials, and probably about 20% for copper's vacancy, though one doubtful test gave 50%.", "host": {"name": "TiSi₂", "structure": "the C54 phase", "space_group": "Fddd (70)", "r²SCAN lattice constants, Å": [4.783, 8.236, 8.526], "r²SCAN bulk modulus, under a uniform stretch with no relaxation, GPa": 151, "supercell": "96 sites, about 12 Å or more from their images", "formation energy, eV per atom": {"r²SCAN": -0.52, "r²SCAN+rVV10": -0.55, "PBEsol": -0.67, "RPBE": -0.52}, "r²SCAN mean Bader charges, e": {"Ti": 1.23, "Si": -0.62}}, "forms": {"as an interstitial": {"solution energy, eV": {"from N₂ gas": {"static": {"r²SCAN": 0.57, "r²SCAN+rVV10": 0.47, "PBEsol": 0.49, "RPBE": 1.04}, "with zero-point energies": {"r²SCAN": 0.6, "r²SCAN+rVV10": 0.51, "PBEsol": 0.53, "RPBE": 1.07}}, "from NH₃, leaving H₂": {"static": {"r²SCAN": 1.56, "r²SCAN+rVV10": 1.47, "PBEsol": 1.72, "RPBE": 1.86}, "with zero-point energies": {"r²SCAN": 1.15, "r²SCAN+rVV10": 1.06, "PBEsol": 1.32, "RPBE": 1.46}}}, "agreement": "r²SCAN, r²SCAN+rVV10, PBEsol and RPBE put the static solution energy from N₂ gas from 0.47 to 1.04 eV, a spread of 100% of r²SCAN's value.", "log₁₀ of the solubility in this form": {"under N₂": {"100 °C": {"r²SCAN": -12.5, "r²SCAN+rVV10": -11.2, "PBEsol": -11.5, "RPBE": -18.9}, "400 °C": {"r²SCAN": -9.0, "r²SCAN+rVV10": -8.3, "PBEsol": -8.5, "RPBE": -12.6}, "800 °C": {"r²SCAN": -7.4, "r²SCAN+rVV10": -6.9, "PBEsol": -7.0, "RPBE": -9.6}}, "under NH₃ and H₂": {"100 °C": {"r²SCAN": -15.8, "r²SCAN+rVV10": -14.6, "PBEsol": -18.0, "RPBE": -20.0}, "400 °C": {"r²SCAN": -8.3, "r²SCAN+rVV10": -7.6, "PBEsol": -9.5, "RPBE": -10.6}, "800 °C": {"r²SCAN": -4.6, "r²SCAN+rVV10": -4.2, "PBEsol": -5.4, "RPBE": -6.1}}}, "r²SCAN's lowest form": {"form": "The guest lies 1.45 Å from the nearest site, which is one of Si.", "guest's nearest atoms' distances, Å": {"Si": [1.74, 1.74], "Ti": [1.89]}, "guest's Bader charge, e": -2.16, "guest's Bader volume, Å³": 11.5, "quanta of the guest's vibrations, meV": [40, 89, 94], "relaxation volume, Å³": 9.6, "strain energy of the fixed cell, eV": 0.03, "atoms around the guest (x y z from it, Å)": "Si -1.34 0.94 -0.60; Si 1.34 -0.94 -0.60; Ti 0.00 0.00 1.89; Ti -1.14 -1.96 -0.39; Ti 1.14 1.96 -0.39; Si 0.01 1.35 -2.64; Si -0.01 -1.35 -2.64; Si 2.40 1.35 1.77; Si -2.40 -1.35 1.77; Si 2.43 -1.36 1.77; Si -2.43 1.36 1.77; Si 0.00 2.83 1.76; Si 0.00 -2.83 1.76"}}, "at the Si vacancy": {"lone vacancy's formation energy, eV": {"r²SCAN": 2.46, "r²SCAN+rVV10": 2.6, "PBEsol": 2.92, "RPBE": 2.37}, "solution energy, with the making of the vacancy, eV": {"from N₂ gas": {"static": {"r²SCAN": 1.9, "r²SCAN+rVV10": 1.89, "PBEsol": 2.15, "RPBE": 2.29}, "with zero-point energies": {"r²SCAN": 1.91, "r²SCAN+rVV10": 1.9, "PBEsol": 2.16, "RPBE": 2.3}}, "from NH₃, leaving H₂": {"static": {"r²SCAN": 2.89, "r²SCAN+rVV10": 2.89, "PBEsol": 3.38, "RPBE": 3.11}, "with zero-point energies": {"r²SCAN": 2.46, "r²SCAN+rVV10": 2.45, "PBEsol": 2.95, "RPBE": 2.69}}}, "binding energy, eV": {"static": {"r²SCAN": 1.13, "r²SCAN+rVV10": 1.18, "PBEsol": 1.26, "RPBE": 1.12}, "with zero-point energies": {"r²SCAN": 1.16, "r²SCAN+rVV10": 1.21, "PBEsol": 1.29, "RPBE": 1.14}}, "agreement": "r²SCAN, r²SCAN+rVV10, PBEsol and RPBE put the static binding energy from 1.12 to 1.26 eV, a spread of 12% of r²SCAN's value.", "log₁₀ of the vacancies per host atom that would trap half of the guests": {"100 °C": {"r²SCAN": -16.2, "r²SCAN+rVV10": -16.8, "PBEsol": -18.0, "RPBE": -16.0}, "400 °C": {"r²SCAN": -9.3, "r²SCAN+rVV10": -9.7, "PBEsol": -10.3, "RPBE": -9.2}, "800 °C": {"r²SCAN": -6.1, "r²SCAN+rVV10": -6.3, "PBEsol": -6.7, "RPBE": -6.0}}, "in r²SCAN": {"form": "The guest lies 1.19 Å from the nearest site, which is one of Si. Site with no atom of its own within 0.7 Å: Si (1.2 Å from the guest).", "guest's nearest atoms' distances, Å": {"Si": [1.79], "Ti": [1.9, 2.17, 2.29]}, "guest's Bader charge, e": -1.76, "guest's Bader volume, Å³": 12.9, "quanta of the guest's vibrations, meV": [40, 58, 74], "relaxation volume, Å³": 2.2, "strain energy of the fixed cell, eV": 0.0, "atoms around the guest (x y z from it, Å)": "Si -1.44 -1.00 0.38; Ti -0.16 -0.14 -1.89; Ti -1.26 1.74 0.26; Ti 0.97 -2.06 0.25; Si -0.25 1.19 2.54; Si -0.19 -1.48 2.48; Ti 2.17 -0.13 2.37; Si 2.29 1.22 -1.95; Si -0.17 2.65 -1.89; Si 2.22 -1.49 -1.90; Si 1.04 3.22 0.25; Si -2.56 1.19 -1.89; Si 3.37 -0.81 0.24"}}, "at the Ti vacancy": {"lone vacancy's formation energy, eV": {"r²SCAN": 4.17, "r²SCAN+rVV10": 4.26, "PBEsol": 4.15, "RPBE": 3.83}, "solution energy, with the making of the vacancy, eV": {"from N₂ gas": {"static": {"r²SCAN": 4.06, "r²SCAN+rVV10": 4.03, "PBEsol": 4.04, "RPBE": 4.22}, "with zero-point energies": {"r²SCAN": 4.07, "r²SCAN+rVV10": 4.05, "PBEsol": 4.06, "RPBE": 4.24}}, "from NH₃, leaving H₂": {"static": {"r²SCAN": 5.05, "r²SCAN+rVV10": 5.03, "PBEsol": 5.27, "RPBE": 5.04}, "with zero-point energies": {"r²SCAN": 4.62, "r²SCAN+rVV10": 4.61, "PBEsol": 4.86, "RPBE": 4.63}}}, "binding energy, eV": {"static": {"r²SCAN": 0.68, "r²SCAN+rVV10": 0.7, "PBEsol": 0.6, "RPBE": 0.65}, "with zero-point energies": {"r²SCAN": 0.7, "r²SCAN+rVV10": 0.71, "PBEsol": 0.62, "RPBE": 0.66}}, "agreement": "r²SCAN, r²SCAN+rVV10, PBEsol and RPBE put the static binding energy from 0.60 to 0.70 eV, a spread of 15% of r²SCAN's value.", "log₁₀ of the vacancies per host atom that would trap half of the guests": {"100 °C": {"r²SCAN": -10.1, "r²SCAN+rVV10": -10.3, "PBEsol": -8.9, "RPBE": -9.6}, "400 °C": {"r²SCAN": -5.9, "r²SCAN+rVV10": -6.0, "PBEsol": -5.3, "RPBE": -5.6}, "800 °C": {"r²SCAN": -4.0, "r²SCAN+rVV10": -4.0, "PBEsol": -3.6, "RPBE": -3.8}}, "in r²SCAN": {"form": "The guest lies 1.41 Å from the nearest site, which is one of Ti. Site with no atom of its own within 0.7 Å: Ti (1.4 Å from the guest).", "guest's nearest atoms' distances, Å": {"Si": [1.72, 1.72]}, "guest's Bader charge, e": -2.08, "guest's Bader volume, Å³": 14.1, "quanta of the guest's vibrations, meV": [29, 61, 99], "relaxation volume, Å³": 2.3, "strain energy of the fixed cell, eV": 0.0, "atoms around the guest (x y z from it, Å)": "Si 1.27 -0.83 0.81; Si -1.27 0.83 0.81; Ti 1.16 1.98 0.71; Ti -1.16 -1.98 0.71; Si 2.43 1.39 -1.44; Si -2.43 -1.39 -1.44; Si -0.01 1.34 2.91; Si 0.01 -1.34 2.91; Si 2.48 -1.38 -1.49; Si -2.48 1.38 -1.49; Si 0.02 2.86 -1.46; Si -0.02 -2.86 -1.46"}}}, "run_times": ["a perfect crystal, relaxed in r²SCAN in VASP, 4 runs (2 to 6 atoms): 74 to 2,178 s each on 32 vCPUs (AMD EPYC, Intel Xeon).", "a perfect crystal, relaxed in PBEsol in VASP, 3 runs (2 to 6 atoms): 35 to 829 s each on 32 vCPUs (AMD EPYC).", "a perfect crystal, relaxed in RPBE in VASP, 3 runs (2 to 6 atoms): 33 to 1,400 s each on 32 vCPUs (AMD EPYC, Intel Xeon).", "a perfect crystal, relaxed in r²SCAN+rVV10 in VASP, 3 runs (2 to 6 atoms): 77 to 1,338 s each on 32 vCPUs (AMD EPYC).", "a reference gas, relaxed in r²SCAN in VASP, with its vibrations, 3 runs (2 to 4 atoms): 197 to 542 s each on 16 vCPUs (AMD EPYC).", "a reference gas, relaxed in PBEsol in VASP, with its vibrations, 3 runs (2 to 4 atoms): 131 to 211 s each on 16 vCPUs (AMD EPYC).", "a reference gas, relaxed in RPBE in VASP, with its vibrations, 3 runs (2 to 4 atoms): 90 to 210 s each on 16 vCPUs (AMD EPYC).", "a reference gas, relaxed in r²SCAN+rVV10 in VASP, with its vibrations, 3 runs (2 to 4 atoms): 550 to 1,448 s each on 16 vCPUs (AMD EPYC).", "single points in r²SCAN and r²SCAN+rVV10 in VASP, with Bader charges by critic2, and r²SCAN's levels on the fine mesh, 12 runs (95 to 97 atoms): 1,942 to 6,353 s each on 32 vCPUs (AMD EPYC, Intel Xeon).", "a PBEsol single point in VASP, on the coarse mesh, 12 runs (95 to 97 atoms): 311 to 635 s each on 16 vCPUs (AMD EPYC, Intel Xeon).", "a RPBE single point in VASP, on the coarse mesh, 12 runs (95 to 97 atoms): 384 to 577 s each on 16 vCPUs (AMD EPYC, Intel Xeon).", "a search for forms and paths with the learned potential PET-OMat-S 1.0, which only proposes structures (97 atoms): 433 s on 8 vCPUs (AMD EPYC).", "a search for forms and paths with the learned potential PET-MAD-S 1.6, which only proposes structures (97 atoms): 855 s on 8 vCPUs (Intel Xeon).", "the choice of the next runs, with any further paths from the learned potential PET-OMat-S 1.0, 9 runs: 2 to 527 s each on 4 vCPUs (AMD EPYC, Intel Xeon).", "a r²SCAN single point in VASP, to screen a proposed structure, 57 runs (95 to 97 atoms): 291 to 702 s each on 16 vCPUs (AMD EPYC, Intel Xeon).", "a r²SCAN relaxation in VASP, with the guest's force constants, 7 runs (96 to 97 atoms): 1,100 to 1,551 s each on 32 vCPUs (AMD EPYC, Intel Xeon).", "a r²SCAN search for a saddle in VASP, with the guest's force constants and a descent to its ends, 10 runs (97 atoms): 1,388 to 4,344 s each on 32 vCPUs (AMD EPYC, Intel Xeon).", "a r²SCAN search for a saddle in VASP, from an elastic band, with the guest's force constants and a descent to its ends, 2 runs (97 atoms): 7,769 to 17,128 s each on 32 vCPUs (Intel Xeon).", "PBEsol single points in VASP, with and without spin, 4 runs (96 to 97 atoms): 734 to 1,593 s each on 16 vCPUs (AMD EPYC, Intel Xeon).", "a search for single sites' forms with the learned potential PET-MAD-S 1.6, which only proposes structures, 2 runs (95 atoms): 234 to 394 s each on 4 vCPUs (AMD EPYC).", "a search for single sites' forms with the learned potential PET-OMat-S 1.0, which only proposes structures, 2 runs (95 atoms): 161 to 222 s each on 4 vCPUs (AMD EPYC).", "a r²SCAN relaxation in VASP, 2 runs (95 atoms): 651 to 795 s each on 32 vCPUs (AMD EPYC).", "a search for the guest's forms at a vacancy with the learned potential PET-OMat-S 1.0, which only proposes structures, 4 runs (96 atoms): 143 to 207 s each on 8 vCPUs (AMD EPYC).", "a search for the guest's forms at a vacancy with the learned potential PET-MAD-S 1.6, which only proposes structures, 2 runs (96 atoms): 144 to 401 s each on 8 vCPUs (Intel Xeon)."]}